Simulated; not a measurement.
{"series": "Adsorption of H2O on NHx-ended silicon nitride, beyond DFT", "what_changes": "its form and face", "about": "These values are gathered from the members' own records, and the series may have further members that aren't given here. A pair of members is compared in the methods that have both. The methods disagree on it if two put it in opposite orders, each by more than any stated margin, and it's otherwise too close to tell if one is within that margin. Signs are counted likewise. A percentage is null where the mean size is within the margin. Agreement between methods doesn't show that they're right.", "quantities": [{"quantity": "adsorption energy, in eV", "methods_and_checks": ["Plane-wave PAW DFT, with one adsorbate in a periodic slab's cell. A learned potential proposed the poses, r²SCAN+rVV10 relaxed the best, and the other functionals took its lowest structure, which they relaxed again on metals and left as it was elsewhere, so another form may be lower in them. Each value is for the lowest structure found in which the adsorbate stays whole, counted from the clean slab and the free adsorbate, and is negative for binding. A member that reacted in every start, or in effect in its lowest structure, is missing. Reactions weren't searched for and no barrier was calculated, so a member with no remark on a lower product may be only metastable too. Members can also differ in their cell, as each one's coverage shows, and unlike surfaces in their slab's thickness and in how fully they're ended. The methods beyond DFT are single points on r²SCAN+rVV10's structures. The RPA takes the whole slab and PBEsol's orbitals, and rSE adds renormalised single excitations. A CCSD(T)-corrected value is RPA+rSE's on the slab, or failing that r²SCAN+rVV10's, plus CCSD(T)'s difference from it on a capped cluster."], "members": [{"member": "β-Si₃N₄(0001) with 6.0 NH₂ and 6.0 NH per nm²", "note": "0.7 per nm²; hydrogen-bonded; in r²SCAN+rVV10 its class is unchecked against measurements; in CCSD(T) its class is unchecked against measurements", "CCSD(T)-corrected": -0.43, "RPA+rSE": -0.51, "RPA": -0.35, "r²SCAN+rVV10": -0.57, "rev-vdW-DF2": -0.47, "RPBE-D3": -0.55, "HSE06-D3": -0.51, "ωB97M-V": -0.5}, {"member": "β-Si₃N₄(10-10) with 4.5 NH₂ and 4.5 NH per nm²", "note": "0.8 per nm²; hydrogen-bonded; in r²SCAN+rVV10 its class is unchecked against measurements; in CCSD(T) its class is unchecked against measurements", "CCSD(T)-corrected": -0.51, "RPA+rSE": -0.55, "RPA": -0.44, "r²SCAN+rVV10": -0.6, "rev-vdW-DF2": -0.57, "RPBE-D3": -0.55, "HSE06-D3": -0.59, "ωB97M-V": -0.54}, {"member": "amorphous Si₃N₄ with 4.3 NH₂ and 4.3 NH per nm²", "note": "0.9 per nm²; hydrogen-bonded; counted from a metastable form of the clean slab; in r²SCAN+rVV10 its class is unchecked against measurements; in CCSD(T) its class is unchecked against measurements", "CCSD(T)-corrected": -0.68, "RPA+rSE": -0.7, "RPA": -0.58, "r²SCAN+rVV10": -0.75, "rev-vdW-DF2": -0.71, "RPBE-D3": -0.7, "HSE06-D3": -0.76, "ωB97M-V": -0.7}], "agreement": {"margin": 0.05, "all methods": {"on_each_member's_sign": {"agree": 3, "disagree": 0}, "on_each_pair's_order": {"agree": 2, "disagree": 0, "too_close_to_tell": 1}}, "RPA+rSE against CCSD(T)-corrected": {"on_each_member's_sign": {"agree": 3, "disagree": 0}, "on_each_pair's_order": {"agree": 2, "disagree": 0, "too_close_to_tell": 1}, "mean_difference": -0.0467, "mean_absolute_difference_as_percent_of_the_mean_size": 8.6, "mean_absolute_difference_in_changes_between_members_as_percent_of_their_mean_size": 24.0}, "RPA against CCSD(T)-corrected": {"on_each_member's_sign": {"agree": 3, "disagree": 0}, "on_each_pair's_order": {"agree": 3, "disagree": 0}, "mean_difference": 0.0833, "mean_absolute_difference_as_percent_of_the_mean_size": 15.4, "mean_absolute_difference_in_changes_between_members_as_percent_of_their_mean_size": 12.0}, "r²SCAN+rVV10 against CCSD(T)-corrected": {"on_each_member's_sign": {"agree": 3, "disagree": 0}, "on_each_pair's_order": {"agree": 2, "disagree": 0, "too_close_to_tell": 1}, "mean_difference": -0.1, "mean_absolute_difference_as_percent_of_the_mean_size": 18.5, "mean_absolute_difference_in_changes_between_members_as_percent_of_their_mean_size": 28.0}, "rev-vdW-DF2 against CCSD(T)-corrected": {"on_each_member's_sign": {"agree": 3, "disagree": 0}, "on_each_pair's_order": {"agree": 3, "disagree": 0}, "mean_difference": -0.0433, "mean_absolute_difference_as_percent_of_the_mean_size": 8.0, "mean_absolute_difference_in_changes_between_members_as_percent_of_their_mean_size": 12.0}, "RPBE-D3 against CCSD(T)-corrected": {"on_each_member's_sign": {"agree": 3, "disagree": 0}, "on_each_pair's_order": {"agree": 2, "disagree": 0, "too_close_to_tell": 1}, "mean_difference": -0.06, "mean_absolute_difference_as_percent_of_the_mean_size": 11.1, "mean_absolute_difference_in_changes_between_members_as_percent_of_their_mean_size": 40.0}, "HSE06-D3 against CCSD(T)-corrected": {"on_each_member's_sign": {"agree": 3, "disagree": 0}, "on_each_pair's_order": {"agree": 3, "disagree": 0}, "mean_difference": -0.08, "mean_absolute_difference_as_percent_of_the_mean_size": 14.8, "mean_absolute_difference_in_changes_between_members_as_percent_of_their_mean_size": 0.0}, "ωB97M-V against CCSD(T)-corrected": {"on_each_member's_sign": {"agree": 3, "disagree": 0}, "on_each_pair's_order": {"agree": 2, "disagree": 0, "too_close_to_tell": 1}, "mean_difference": -0.04, "mean_absolute_difference_as_percent_of_the_mean_size": 7.4, "mean_absolute_difference_in_changes_between_members_as_percent_of_their_mean_size": 20.0}}}]}